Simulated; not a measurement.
{"reaction": "SiF4 + GeH4 → SiHF3 + GeH3F", "what": "Exchange of ligands in the gas: F on Si changes places with H on the Ge of GeH4.", "about": "One reaction of two uncharged molecules in the gas. The first is a precursor for atomic layer or chemical vapour deposition, a fragment of one or the product of its earlier exchanges, and the other a co-reactant, etchant, by-product or radical that it may meet. Such reactions run where doses overlap, and are only analogues of those on a surface. The reaction was listed by rule, so the same pair may react faster in another way, and its molecules may never have been made. Each is taken as a monomer, though some, such as BH3 and many of Al's, dimerise. Formulas show which atoms are joined, and no multiple bonds.", "method": {"program": "PySCF 2.15.1, in Gaussian basis sets with density fitting. Elements beyond Kr have scalar-relativistic core potentials, and lighter ones no relativity.", "search": "The learned potential OrbMol-v2 searched each molecule's shapes, conformers and spins. It sought the path from random guesses with the bonds half made, and by drawing the free molecules together, and followed each saddle down on both sides. Isomers of one complex are taken to interconvert freely.", "structures": "The lowest few forms of each molecule and the lowest path's saddles were relaxed in ωB97X-D3(BJ), in def2-TZVP with def2-SVP on C and H. So were that path's intermediates, and the reactants' complex and the deepest one where the potential binds them by over 34 kJ/mol, in one whole spin. That functional also gave the harmonic vibrations (by finite differences), the dipoles, the Mayer bond orders and the Hirshfeld charges, whose free atoms are spherical, spin-restricted Hartree–Fock ones.", "energies": "Single points on those structures in def2-TZVPD, with no counterpoise correction. ωB97M-V is the main method, and each molecule has the spin that is lowest in it. Open shells are unrestricted, and so is a singlet saddle, pair's complex or molecule with a partly filled d shell, where ωB97X-D3(BJ) finds that lower. Those states were tested for stability only in that functional, from which the others start. The d⁰ molecules of Cr, Ru and Os were tested too, unless a doubt says otherwise, but are taken as open shells only where all four functionals prefer that by 8 kJ/mol or more, since exact exchange favours it. Other singlet molecules are restricted and untested. r²SCAN has no exact exchange, and usually puts barriers too low. Spin–orbit coupling is left out, but for the levels of free O, OH and halogen atoms, which are from separate first-order PBE0 runs in our DFT code.", "CCSD(T)": "On restricted Hartree–Fock orbitals with a frozen core, in def2-TZVPP, plus MP2's change on going to def2-QZVPP. It isn't extrapolated to a complete basis. Transition metals' outer s and p shells, and the d shells of Ga to Br and In to I, are correlated in these valence bases with no counterpoise correction, which overbinds their saddles and complexes (by up to 26 kJ/mol, or 39%, in a few tests in MP2).", "thermal_terms": "Ideal gases at 1 bar, of rigid rotors with unscaled harmonic vibrations, each in one conformer. The entropy of modes under about 100 cm⁻¹ is damped by Grimme's formula. All the methods share these terms.", "rates": "Transition-state theory from the free reactants over each saddle, with Eckart's tunnelling. That is in series with their meeting, as hard spheres 5 Å across, and with the products' parting, by detailed balance with such a meeting (or for a single product, with its falling apart at kT/h). They're forward rates, in the limit of high pressure, with any complex in a steady state. An error of 10 kJ/mol changes one eightfold at 300 °C. The shared entropies' error can be tenfold too, and isn't in the spread."}, "known_errors": ["Against measurements on small molecules, ωB97M-V missed three of our five marks. Its reaction enthalpies are off by 7 kJ/mol on average (8%) in 27 cases with no transition metal, which passed, and by 20 (24%) in 14 with one, which missed. Its 16 rates of abstraction are off threefold on average, which passed. Its 12 other rates are off twentyfold, and their changes between like cases by 106%, which missed. The worst are its only two of transition metals: Ti(NMe2)4 with NH3 is ten million times too slow, for no known reason, and Fe(CO)4 with H2, which changes spin, 20,000 times too fast. Its 20 activation energies are off by 7 kJ/mol (42%), which missed. In that order CCSD(T), which lacks that Ti case, is off by 6%, 16%, elevenfold, eightfold and 21%. Four more cases have no calculated rate. Nearly all the rates are of silanes and germanes, and none is of Mo, W, Ru, Rh or Ir, nor of an exchange between centres, a silylation, an addition to an oxo or a transfer of O.", "In 47 random cases with a rate, most of them small, a separate search from other random starts gave one over ten times higher in 1 (2%), by 300,000 times, and over ten times lower in 2.", "DFT refines only the potential's lowest saddle for a stage, unless that fails. "], "molecules": {"SiF4": {"spin": "singlet", "reacting_bonds": ["Si–F 1.57 Å, order 1.20"], "charges_e": ["Si +0.69"], "dipole_D": 0.0, "symmetry_number": 12}, "GeH4": {"spin": "singlet", "reacting_bonds": ["Ge–H 1.53 Å, order 0.96"], "charges_e": ["Ge +0.24"], "dipole_D": 0.0, "symmetry_number": 12}, "SiHF3": {"spin": "singlet", "reacting_bonds": ["Si–H 1.46 Å, order 0.97"], "charges_e": ["Si +0.61"], "dipole_D": 1.33, "symmetry_number": 3}, "GeH3F": {"spin": "singlet", "reacting_bonds": ["Ge–F 1.75 Å, order 0.92"], "charges_e": ["Ge +0.41"], "dipole_D": 2.18, "symmetry_number": 3}}, "reaction_enthalpy_at_298_K_kJ_mol": {"ωB97M-V": 89.1, "PW6B95-D3(BJ)": 87.3, "PBE0-D3(BJ)": 88.8, "r²SCAN-D4": 93.8, "CCSD(T)": 96.7, "range": "9.4 kJ/mol, 10% of their mean size", "signs": "agree"}, "of_which_zero_point_kJ_mol": 2.9, "reaction_entropy_at_298_K_J_mol_K": 29.0, "ωB97M-V_reaction_free_energy_at_1_bar_kJ_mol": {"100 °C": 78.3, "200 °C": 75.4, "300 °C": 72.6, "400 °C": 69.8}, "paths": [{"whole_spin": "singlet", "tries": 192, "path": "The lowest found. A lower one may exist.", "stages": [{"saddle_between": "the reactants' complex and the products' complex, by descents in DFT", "imaginary_mode_cm-1": "299i", "enthalpy_over_the_free_reactants_at_298_K_kJ_mol": {"ωB97M-V": 188.8, "PW6B95-D3(BJ)": 182.1, "PBE0-D3(BJ)": 184.4, "r²SCAN-D4": 184.3, "CCSD(T)": 207.7, "range": "25.6 kJ/mol, 14% of their mean size", "signs": "agree"}, "of_which_zero_point_kJ_mol": 6.4, "entropy_at_298_K_J_mol_K": -121.4, "parting": ["Si–F 1.78 Å, order 0.71", "Ge–H 1.82 Å, order 0.38"], "forming": ["Si–H 1.59 Å, order 0.58", "Ge–F 2.06 Å, order 0.34"], "other_bonds_between_the_two": ["Si–Ge 2.90 Å, order 0.19"], "charge_on_the_first_reactants_atoms_e": -0.26, "structure_Å": "F 0.00 0.00 0.00; Si -1.63 -0.21 0.69; F -1.74 -1.64 0.01; F -2.86 -0.35 1.73; F -2.16 1.04 -0.14; Ge 0.95 0.60 1.72; H 2.18 0.04 1.00; H -0.76 0.04 1.99; H 1.03 0.18 3.20; H 0.67 2.09 1.55"}]}], "rates": {"°C": [100, 200, 300, 400], "log10_rate_constant_cm3_per_molecule_and_s": {"ωB97M-V": [-39.2, -33.5, -29.7, -27.1], "PW6B95-D3(BJ)": [-38.3, -32.7, -29.1, -26.5], "PBE0-D3(BJ)": [-38.6, -33.0, -29.3, -26.7], "r²SCAN-D4": [-38.6, -33.0, -29.3, -26.7], "CCSD(T)": [-41.9, -35.6, -31.4, -28.5], "range": [3.6, 2.9, 2.3, 2.0]}, "ωB97M-V_log10_chance_per_collision": [-29.7, -24.1, -20.3, -17.7], "ωB97M-V_limited_at_300_°C_by": "a saddle", "ωB97M-V_tunnelling_factor_at_the_highest_saddle": [1.1, 1.0, 1.0, 1.0]}, "run_times": ["search over shapes, conformers and spins, with the learned potential OrbMol-v2, 4 runs (5 atoms): 10 to 18 s each on 4 vCPUs (AMD EPYC, Intel Xeon).", "ωB97X-D3(BJ) relaxations and vibrations, and single points in four functionals, in PySCF (5 atoms): 58 s on 8 vCPUs (AMD EPYC).", "ωB97X-D3(BJ) relaxations and vibrations, and single points in four functionals, in PySCF, 3 runs (5 atoms): 24 to 65 s each on 4 vCPUs (AMD EPYC, Intel Xeon).", "search for a reaction's path, with the learned potential OrbMol-v2, 2 runs (10 atoms): 197 to 361 s each on 16 vCPUs (AMD EPYC).", "ωB97X-D3(BJ) saddle search and vibrations, and single points in four functionals, in PySCF (10 atoms): 1,908 s on 8 vCPUs (AMD EPYC).", "CCSD(T) in a triple-zeta basis, and MP2 in that and a quadruple-zeta one, in PySCF (10 atoms): 783 s on 16 vCPUs (AMD EPYC).", "CCSD(T) in a triple-zeta basis, and MP2 in that and a quadruple-zeta one, in PySCF (5 atoms): 86 s on 8 vCPUs (AMD EPYC).", "CCSD(T) in a triple-zeta basis, and MP2 in that and a quadruple-zeta one, in PySCF, 3 runs (5 atoms): 44 to 62 s each on 4 vCPUs (AMD EPYC, Intel Xeon)."]}